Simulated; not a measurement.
{"formula": "Fr3Ag2Br7", "space_group": "I4/mmm", "property": "relaxed structure and formation energy", "method": {"name": "r²SCAN+rVV10", "program": "dft", "known_error": "On compounds with a large volume per atom in our tests, it missed measured formation enthalpies by 0.06 eV per atom and volumes by 1.7% on average."}, "notes": ["A learned potential took the relaxation's first steps, and DFT finished it. No distortion of lower symmetry was looked for, except any that an order of spins or orbitals brings, so the crystal may be unstable against one.", "The values with spin–orbit coupling rest on a further run, with no atom moved. All the others leave it out.", "The hull is built from a list of measured and predicted phases of these elements, in the same method. Most of those were relaxed by a learned potential and then loosely by DFT, which in a few left the potential's cell as it was.", "The states at the Fermi level are averaged over about 0.1 eV.", "A label such as Fr1 counts that element's sites, in the structure's order.", "The formation energy is relative to bcc Fr (a calculated form, as the solid has never been made), fcc Ag and solid Br₂.", "Our list of phases has no other structure of this formula, so none was compared.", "Nearly all the compounds of Fr from which the hull is built are copies of like elements' compounds, so a missing competing phase is likelier than usual.", "Francium has no stable isotope, so this crystal is radioactive."], "caution": "Some of these results are doubtful; see the notes after them.", "structure": {"cell": {"a": 5.426, "c": 28.367}, "sites": [["Fr", "2a", 0, 0, 0], ["Fr", "4e", 0, 0, 0.1814], ["Ag", "4e", 0, 0, 0.4055], ["Br", "2b", 0, 0, 0.5], ["Br", "4e", 0, 0, 0.3105], ["Br", "8g", 0, 0.5, 0.0917]], "relaxed_in": "r²SCAN+rVV10", "before_relaxation": {"source": "a guess, made by putting other elements into another crystal's structure, with its cell estimated from like compounds, by learned potentials and a fit to DFT's volumes", "space_group": "I4/mmm", "cell": {"a": 5.518, "c": 28.726}, "sites": [["Fr", "2a", 0, 0, 0], ["Fr", "4e", 0, 0, 0.1793], ["Ag", "4e", 0, 0, 0.4046], ["Br", "2b", 0, 0, 0.5], ["Br", "4e", 0, 0, 0.3098], ["Br", "8g", 0, 0.5, 0.0913]]}}, "values": {"formation_energy_eV_per_atom": -1.223, "energy_above_hull_meV_per_atom": 9, "band_gap_eV": 0.0, "states_at_fermi_level_per_eV_per_atom": 0.19, "unenhanced_sommerfeld_coefficient_mJ_per_K2_per_mol_of_atoms": 0.46, "density_g_per_cm3": 5.74, "volume_Å3_per_atom": 34.8, "magnetic_order": "none", "formation_energy_with_spin_orbit_eV_per_atom": -1.222, "band_gap_with_spin_orbit_eV": 0.0, "states_at_fermi_level_with_spin_orbit_per_eV_per_atom": 0.2, "dimensions_of_bonding": 3, "is_polar": false, "nearest_neighbours_Å": {"Ag–Br": 2.68, "Fr–Br": 3.66}, "neighbours": {"Fr1": "12 Br (8 at 3.76 and 4 at 3.84 Å) [FrBr₁₂ cuboctahedron]", "Fr2": "9 Br (1 at 3.66, 4 at 3.72 and 4 at 3.84 Å)", "Ag": "6 Br (1 at 2.68, 1 at 2.70 and 4 at 2.71 Å) [AgBr₆ octahedron]", "Br1": "2 Ag at 2.68 Å (180° apart) and 4 Fr at 3.84 Å", "Br2": "1 Ag at 2.70 Å and 5 Fr (1 at 3.66 and 4 at 3.84 Å)", "Br3": "2 Ag at 2.71 Å (177° apart) and 4 Fr (2 at 3.72 and 2 at 3.76 Å)"}, "lowest_mixture_of_other_formulas": [{"formula": "FrAgBr3", "space_group": "I4/mmm", "share_of_atoms": 0.833, "formation_energy_eV_per_atom": -1.079, "structure_is_by_analogy": true}, {"formula": "FrBr", "space_group": "Pm-3m", "share_of_atoms": 0.167, "formation_energy_eV_per_atom": -1.992, "structure_is_by_analogy": true}], "energy_above_that_mixture_meV_per_atom": 9}, "notes_on_the_results": {"notes": ["Through its 6 Br, Ag shares corners with 5 Ag (Ag–Br–Ag 177 to 180°). That count leaves out Fr.", "The relaxed crystal is itself among the listed phases, one built by analogy with a form of Cs₃Ag₂Br₇.", "No lower state came from starting with parallel or opposed spins.", "Its electrons could fill whole bands, but these overlap the next by at least 1.66 eV.", "By the formula's charges, there are holes on its Ag or its anions, which r²SCAN+rVV10 may spread too far. So the real crystal may have moments or a gap, as most other salts with such holes do in our calculations."]}, "run_times": {"relaxation_and_ground_state": ["The learned potential PET-MAD, first guess at the structure, which DFT may not use (12 atoms): 15 s on 4 vCPUs (Intel Xeon).", "r²SCAN+rVV10 single point, 8 runs (12 atoms): from 19 s (49 k-points, light settings) to 2.2 min (49 k-points, spin-polarised, light settings) on 4 vCPUs (Intel Xeon), summing to 8.4 min.", "r²SCAN+rVV10 single point, 9 runs: from 20 s (12 atoms, 243 k-points) to 74 s (24 atoms, 32 k-points, spin-polarised, light settings) on 16 vCPUs, summing to 5.5 min.", "r²SCAN+rVV10 relaxation (12 atoms, 100 k-points, 7 steps): 84 s on 16 vCPUs (Intel Xeon).", "r²SCAN+rVV10 single point with band energies (12 atoms, 100 k-points, bands at 65 k-points): 21 s on 16 vCPUs (Intel Xeon).", "r²SCAN+rVV10 single point with density of states (12 atoms, 49 k-points, 392-point k-mesh for the density of states): 11 s on 16 vCPUs (AMD EPYC).", "r²SCAN+rVV10+SOC single point with density of states (12 atoms, 49 k-points, 392-point k-mesh for the density of states): 68 s on 16 vCPUs (AMD EPYC).", "Together these used 2.9 vCPU-hours."]}}